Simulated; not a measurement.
{"material": "Pn-3m Cu₂O(111) on Pnnm RuAs₂(010)", "family": "junctions of semiconductors and insulators", "design": {"substrate": "RuAs2", "film": "Cu2O", "fit": 1}, "method": "One abrupt interface between two stoichiometric slabs in vacuum, at 0 K, with the film strained to the substrate. Indices are on the axes of each space group's standard setting. Each crystal was relaxed beforehand in r²SCAN+rVV10 in VASP. The learned potential PET-MAD ranked its faces and endings, and with D3 chose the arrangement, and but for magnetic metals and some other magnets set the film's thinning and inner displacements and each slab's far face, which DFT holds as they are. r²SCAN+rVV10 in our DFT code (PAW, 480 eV, dipole correction) relaxed up to 6 Å on each side of the interface, and the same atoms of each slab alone, for up to three pairs of endings. The values are those of the pair with the highest work of separation less the cost of its two cuts, which is the potential's less what the bare slabs gain in DFT. Band edges are those of the unstrained bulk crystals in HSE06, plus any spin–orbit shift from r²SCAN in VASP, lined up by the atoms' potentials in each slab's middle, and followed to the interface along any field there.", "check_against_measurements": {"summary": "The valence offsets were compared with published measurements on 103 pairs, whatever face was measured, and the conduction offsets on 40, many of them derived from measured gaps. They were 0.91 and 0.93 eV off (root mean square). Half of the valence offsets were within 0.38 eV, but 19 missed by over 1 eV, and the worst by 3.9 eV. Sorted afterwards, those with a face that is said to be made neutral by a partly filled plane, or with a warning of a field, did no better than predicting no change, and those with a gap of over 6 eV were about 1.2 eV off. The work and the dipole are unchecked. About a fifth of the library was added after this comparison: most of its magnets, ordered alloys and semimetals, every crystal of over 24 atoms, and those with Pr, Nd or a noble gas.", "properties": {"valence offset": {"bar": "missed, with a mean error in a change of 0.92 eV, against a bar of 0.35 and 1.76 for predicting no change", "least_change_taken_as_resolved": "0.95 eV"}, "conduction offset": {"bar": "missed, with a mean error in a change of 0.70 eV, against a bar of 0.35 and 1.42 for predicting no change", "least_change_taken_as_resolved": "0.95 eV"}}}, "warnings": ["Nothing tests how far the two crystals would react in time, or whether this interface could be grown. Other faces, endings or oxygen contents can give very different values."], "caution": "Some of these results are doubtful; see the notes after them.", "substrate": {"formula": "RuAs2", "space_group": "Pnnm", "lattice_lengths_A": [5.427, 6.193, 2.992], "face": "(010)", "cells_in_the_ending": 1, "outer_planes_before_relaxing": "As, Ru at 0.8 Å, As at 1.7 Å", "on_the_relaxed_bare_face": "each element's outermost atom lies at a depth of 0.0 Å for As and 1.0 Å for Ru", "hse06_gap_eV": 1.0, "r2scan_rvv10_gap_without_spin_orbit_coupling_eV": 0.62, "spin_orbit_coupling_included": true, "bare_ionisation_energy_eV": 5.89, "bare_electron_affinity_eV": 4.89}, "film": {"formula": "Cu2O", "space_group": "Pn-3m", "lattice_lengths_A": [4.24, 4.24, 4.24], "face": "(111)", "cells_in_the_ending": 1, "outer_planes_before_relaxing": "O, Cu₄ at 0.6 Å, O at 1.2 Å, O at 2.4 Å", "on_the_relaxed_bare_face": "each element's outermost atom lies at a depth of 0.0 Å for O and 0.6 Å for Cu", "note": "The lattice lengths are the unstrained crystal's, and the bare levels the strained film's.", "hse06_gap_eV": 1.95, "r2scan_rvv10_gap_without_spin_orbit_coupling_eV": 0.79, "spin_orbit_coupling_included": true, "bare_ionisation_energy_eV": 5.65, "bare_electron_affinity_eV": 3.7}, "fit": "1 cell of Cu₂O(111) on 2 of RuAs₂(010), with [1-10] along [001], in 32.5 Å² and 102 atoms; the film is strained by +4.5% and −0.2% in the plane and −3.7% along its normal", "values": {"valence_offset_eV": -0.04, "conduction_offset_eV": 0.91, "work_of_separation_J_per_m2": 1.71, "shortest_distance_across_A": 2.31, "interface_dipole_eV": -0.28, "alignment": "between types I and II, as the two valence edges are nearly level"}, "standard_errors": {}, "definitions": {"valence_offset_eV": "The film's valence edge less the substrate's.", "conduction_offset_eV": "The film's conduction edge less the substrate's.", "work_of_separation_J_per_m2": "The energy to part the interface into two relaxed slabs, with the film still strained.", "shortest_distance_across_A": "The shortest distance between an atom of the substrate and one of the film.", "interface_dipole_eV": "How far joining raises the film's levels against the substrate's, from where a common vacuum level puts them."}, "search": ["the learned potential PET-MAD, with D3's dispersion, relaxed 32 placings, and has a work of separation of 1.89 J/m² for this one", "RuAs₂ ends, before relaxing and in one cell of its face, in As, Ru at 0.8 Å, As at 1.7 Å", "Cu₂O ends, before relaxing and in one cell of its face, in O, Cu₄ at 0.6 Å, O at 1.2 Å, O at 2.4 Å"], "other_endings": [], "bonding": "shortest distance across 2.31 Å (Cu–As, the film's atom first); contacts within 1.17 times their covalent radii and 0.7 Å of both atoms' shortest: Cu–As 18.5 per nm² at 2.31–2.83 Å, O–Ru 3.1 per nm² at 2.33 Å, Cu–Ru 6.2 per nm² at 3.08–3.11 Å", "structure": {"cell_A": [[-5.983, 0.0, 0.0], [-2.992, -5.427, 0.0], [0.0, 0.0, 57.6]], "symbols": "As Ru As As Ru As As Ru As As Ru As As Ru As As Ru As As Ru As As Ru As As Ru As As Ru As As Ru As As Ru As As Ru As As Ru As As Ru As As Ru As O Cu Cu Cu Cu O O Cu Cu Cu Cu O O Cu Cu Cu Cu O O Cu Cu Cu Cu O O Cu Cu Cu Cu O O Cu Cu Cu Cu O O Cu Cu Cu Cu O O Cu Cu Cu Cu O O Cu Cu Cu Cu O", "substrate_atoms": 48, "positions_from_the_learned_potential_A": [[-5.98, -0.9, 6.61], [-4.49, -2.64, 7.56], [-5.98, -4.47, 8.27], [-4.48, -1.78, 9.74], [-5.98, -5.42, 10.55], [-4.48, -3.65, 11.38], [-5.98, -0.93, 12.81], [-4.49, -2.71, 13.64], [-5.98, -4.5, 14.46], [-4.49, -1.79, 15.91], [-2.99, 0.0, 16.73], [-4.49, -3.64, 17.56], [-5.98, -0.93, 19.0], [-4.49, -2.71, 19.83], [-5.98, -4.5, 20.66], [-4.49, -1.79, 22.1], [-2.99, 0.0, 22.93], [-4.49, -3.64, 23.75], [-5.98, -0.93, 25.18], [-4.48, -2.7, 26.01], [-5.98, -4.48, 26.85], [-4.45, -1.72, 28.25], [-5.98, -5.33, 29.07], [-4.42, -3.55, 29.91], [-2.99, -0.9, 6.61], [-1.5, -2.64, 7.56], [-2.98, -4.47, 8.27], [-1.49, -1.78, 9.74], [-8.97, -5.42, 10.55], [-7.47, -3.65, 11.38], [-2.99, -0.93, 12.81], [-7.48, -2.71, 13.64], [-2.99, -4.5, 14.46], [-1.5, -1.79, 15.91], [0.0, 0.0, 16.73], [-7.48, -3.64, 17.56], [-2.99, -0.93, 19.0], [-7.48, -2.71, 19.83], [-2.99, -4.5, 20.66], [-1.5, -1.79, 22.1], [0.0, 0.0, 22.93], [-7.48, -3.64, 23.75], [-2.99, -0.93, 25.18], [-1.5, -2.7, 26.0], [-2.99, -4.51, 26.84], [-1.54, -1.69, 28.21], [-5.99, -0.02, 29.05], [-7.54, -3.56, 29.78], [-3.16, -3.34, 50.99], [-5.99, -2.29, 50.12], [-7.63, -4.17, 50.41], [-3.23, -1.62, 50.42], [-4.63, -4.25, 50.45], [-6.15, -5.23, 50.04], [-6.17, -1.07, 48.66], [-6.15, -4.96, 48.2], [-4.65, -1.91, 48.02], [-3.18, -4.73, 48.18], [-1.68, -1.97, 48.09], [-3.17, -2.96, 47.65], [-6.16, -4.66, 46.37], [-3.16, -2.88, 45.84], [-1.67, -0.17, 45.84], [-6.16, -2.88, 45.84], [-4.66, -0.17, 45.84], [-6.16, -1.11, 45.32], [-3.16, -2.85, 44.01], [-6.16, -1.08, 43.48], [-7.65, -3.78, 43.48], [-3.16, -1.08, 43.48], [-4.66, -3.79, 43.48], [-6.16, -4.73, 42.96], [-6.16, -1.04, 41.65], [-6.16, -4.69, 41.13], [-4.66, -1.98, 41.12], [-3.16, -4.69, 41.13], [-1.67, -1.98, 41.12], [-3.16, -2.92, 40.6], [-6.16, -4.66, 39.29], [-3.16, -2.88, 38.77], [-1.67, -0.17, 38.77], [-6.16, -2.88, 38.77], [-4.66, -0.17, 38.77], [-6.16, -1.11, 38.24], [-3.16, -2.85, 36.94], [-6.16, -1.08, 36.41], [-7.65, -3.78, 36.41], [-3.16, -1.08, 36.41], [-4.66, -3.79, 36.41], [-6.16, -4.73, 35.95], [-6.16, -0.99, 34.58], [-6.08, -4.72, 34.14], [-4.66, -1.92, 34.04], [-3.18, -4.63, 34.08], [-1.69, -1.92, 34.05], [-3.18, -2.87, 33.51], [-6.03, -4.64, 32.34], [-2.75, -2.93, 31.66], [-1.59, -0.22, 31.75], [-6.08, -2.78, 31.73], [-4.52, -0.17, 31.78], [-6.03, -0.98, 31.1]], "relaxed_positions_A": [[-5.98, -0.9, 6.61], [-4.49, -2.64, 7.56], [-5.98, -4.47, 8.27], [-4.48, -1.78, 9.74], [-5.98, -5.42, 10.55], [-4.48, -3.65, 11.38], [-5.98, -0.93, 12.81], [-4.49, -2.71, 13.64], [-5.98, -4.5, 14.46], [-4.49, -1.79, 15.91], [-2.99, 0.0, 16.73], [-4.49, -3.64, 17.56], [-5.98, -0.93, 19.0], [-4.49, -2.71, 19.83], [-5.98, -4.5, 20.66], [-4.49, -1.79, 22.1], [-2.99, 0.0, 22.93], [-4.49, -3.64, 23.75], [-5.98, -0.94, 25.18], [-4.48, -2.71, 26.02], [-5.99, -4.48, 26.86], [-4.46, -1.75, 28.28], [-5.99, -5.31, 29.07], [-4.4, -3.57, 29.96], [-2.99, -0.9, 6.61], [-1.5, -2.64, 7.56], [-2.98, -4.47, 8.27], [-1.49, -1.78, 9.74], [-8.97, -5.42, 10.55], [-7.47, -3.65, 11.38], [-2.99, -0.93, 12.81], [-7.48, -2.71, 13.64], [-2.99, -4.5, 14.46], [-1.5, -1.79, 15.91], [0.0, 0.0, 16.73], [-7.48, -3.64, 17.56], [-2.99, -0.93, 19.0], [-7.48, -2.71, 19.83], [-2.99, -4.5, 20.66], [-1.5, -1.79, 22.1], [0.0, 0.0, 22.93], [-7.48, -3.64, 23.75], [-3.0, -0.93, 25.2], [-1.5, -2.71, 26.01], [-3.0, -4.52, 26.83], [-1.54, -1.72, 28.23], [-5.99, -0.02, 29.01], [-7.57, -3.56, 29.82], [-3.18, -3.33, 51.03], [-6.01, -2.28, 50.17], [-7.65, -4.15, 50.45], [-3.25, -1.61, 50.46], [-4.65, -4.23, 50.49], [-6.17, -5.21, 50.09], [-6.19, -1.05, 48.71], [-6.16, -4.95, 48.24], [-4.67, -1.9, 48.07], [-3.2, -4.71, 48.22], [-1.7, -1.96, 48.14], [-3.19, -2.94, 47.69], [-6.17, -4.64, 46.41], [-3.18, -2.87, 45.89], [-1.68, -0.15, 45.88], [-6.17, -2.87, 45.89], [-4.68, -0.15, 45.88], [-6.17, -1.1, 45.36], [-3.18, -2.83, 44.05], [-6.17, -1.06, 43.53], [-7.67, -3.77, 43.53], [-3.18, -1.06, 43.53], [-4.68, -3.77, 43.53], [-6.17, -4.71, 43.0], [-6.17, -1.02, 41.7], [-6.17, -4.68, 41.17], [-4.68, -1.96, 41.17], [-3.18, -4.68, 41.17], [-1.69, -1.96, 41.17], [-3.18, -2.9, 40.65], [-6.17, -4.64, 39.34], [-3.18, -2.87, 38.81], [-1.68, -0.15, 38.81], [-6.17, -2.87, 38.82], [-4.68, -0.15, 38.81], [-6.17, -1.1, 38.29], [-3.18, -2.83, 36.98], [-6.17, -1.06, 36.46], [-7.67, -3.77, 36.45], [-3.18, -1.06, 36.46], [-4.68, -3.77, 36.45], [-6.18, -4.71, 35.99], [-6.16, -0.98, 34.62], [-6.11, -4.71, 34.17], [-4.67, -1.92, 34.08], [-3.16, -4.63, 34.12], [-1.67, -1.93, 34.08], [-3.18, -2.86, 33.57], [-6.0, -4.64, 32.37], [-2.7, -2.88, 31.73], [-1.57, -0.23, 31.78], [-6.05, -2.76, 31.79], [-4.49, -0.16, 31.79], [-6.0, -0.98, 31.13]], "largest_force_eV_per_A": 0.033}, "notes_on_the_results": {"warnings": ["Alone, the slab of Cu₂O has rearranged, moving an atom of Cu by 1.4 Å. Its bare levels are that slab's, and the work is measured against it."]}, "run_times": ["structure search with the learned potential PET-MAD and D3 (102 atoms): 193 s on 16 vCPUs (AMD EPYC).", "r²SCAN+rVV10 potentials and edges of a bulk crystal in our DFT code, 2 runs (6 atoms): 6 to 9 s each on 16 vCPUs (AMD EPYC).", "HSE06 band edges of a bulk crystal in our DFT code, 2 runs (6 atoms): 8 to 9 s each on 16 vCPUs (AMD EPYC).", "r²SCAN+rVV10 relaxation of a slab in our DFT code, 3 runs (48 to 102 atoms): 128 to 540 s each on 16 vCPUs (Intel Xeon).", "r²SCAN+rVV10 single point of a slab in our DFT code, 3 runs (48 to 102 atoms): 38 to 205 s each on 16 vCPUs (Intel Xeon)."]}